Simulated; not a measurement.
{"formula": "Gd6OsO12", "space_group": "R-3", "property": "Bader charges", "method": {"name": "r²SCAN, with Bader's analysis of the density", "program": "our DFT code", "known_error": "In our tests on over 100 crystals, our DFT code's and VASP's mean charges of an element differed by 0.01 e in the median, and by about 0.3 e at most, in perchlorates, where our DFT code's match a calculation with all the electrons."}, "notes": ["Sites are numbered by element in the order of the structure's list, and are given only where an element's atoms differ by 0.05 e or more.", "A range is over the atoms of one site, which the magnetic order or its distortion makes unlike.", "A Bader charge is not an oxidation state: in a salt it's usually smaller, and in an alloy it also counts how the atoms share the space.", "Our own script averages the atoms' charges, and gives any maximum of the density on a bond between two like atoms of a non-metal or metalloid to those atoms.", "The values leave out spin–orbit coupling.", "The remaining notes are on the crystal's structure and ground state.", "The magnetic orders were compared without spin–orbit coupling, which is strong on Os, and can change which is lowest.", "r²SCAN can choose the wrong magnetic order, or give one to a crystal that really has none."], "caution": "The crystal's structure or ground state is in some doubt; see the notes after the results.", "values": {"mean_charges_e": {"Gd": 2.15, "Os": 2.57, "O": -1.29}, "charges_of_unlike_sites_e": {"O1": -1.38, "O2": {"from": -1.23, "to": -1.18}}, "mean_basin_volumes_Å3": {"Gd": 14.6, "Os": 10.5, "O": 14.1}}, "structure": {"cell": {"a": 9.894, "c": 9.461}, "sites": [["Gd", "18f", 0.0445, 0.2556, 0.6452], ["Os", "3a", 0, 0, 0], ["O", "18f", 0.0343, 0.2246, 0.4017], ["O", "18f", 0.0405, 0.1826, 0.8906]], "relaxed_in": "r²SCAN", "starting_structure": "a guess, made by putting other elements into another crystal's structure, and relaxing or resizing it with learned potentials"}, "ground_state": {"method": "r²SCAN", "program": "our DFT code", "energy_above_hull_meV_per_atom": 0, "magnetic_order": "ferrimagnetic", "kind_of_order_is_decided_in_this_method": false}, "notes_on_the_results": {"notes": ["The remaining notes are on the crystal's structure and ground state.", "The magnetic order is undecided, since the lowest states are too close to rank with confidence.", "The gap depends on the order: in r²SCAN and on the same k-points, another state, with opposed spins and no net moment, has a gap that is 0.10 eV wider.", "In its magnetic order, a distortion strains the crystal by up to 0.7% and shifts atoms by up to 0.04 Å, which is averaged out in the structure that is given.", "Without a U, the gap in r²SCAN of a compound with moments on an open d shell can be several times too narrow."]}, "run_times": {"this_property": ["Our DFT code, r²SCAN single point with Bader charges (19 atoms, 432 k-points, spin-polarised): 4.2 min on 16 vCPUs (AMD EPYC)."]}}